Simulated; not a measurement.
{"formula": "Ra2PbThO6", "space_group": "R-3", "property": "Bader charges", "method": {"name": "r²SCAN, with Bader's analysis of the density", "program": "our DFT code", "known_error": "In our tests on over 100 crystals, our DFT code's and VASP's mean charges of an element differed by 0.01 e in the median, and by about 0.3 e at most, in perchlorates, where our DFT code's match a calculation with all the electrons."}, "notes": ["A Bader charge is not an oxidation state: in a salt it's usually smaller, and in an alloy it also counts how the atoms share the space.", "Our own script averages the atoms' charges, and gives any maximum of the density on a bond between two like atoms of a non-metal or metalloid to those atoms.", "The values leave out spin–orbit coupling.", "The remaining notes are on the crystal's structure and ground state.", "Nearly all the compounds of Ra from which the hull is built are copies of like elements' compounds, so a missing competing phase is likelier than usual.", "The gap in r²SCAN is typically 20 to 30% too narrow, by our tests.", "With spin–orbit coupling a gap in r²SCAN is usually too narrow, so it needn't be nearer the real one than the gap without."], "values": {"mean_charges_e": {"Ra": 1.62, "Pb": 2.1, "Th": 2.67, "O": -1.33}, "mean_basin_volumes_Å3": {"Ra": 27.3, "Pb": 13.7, "Th": 17.2, "O": 15.1}}, "structure": {"cell": {"a": 6.302, "c": 15.339}, "sites": [["Ra", "6c", 0, 0, 0.2494], ["Pb", "3a", 0, 0, 0], ["Th", "3b", 0, 0, 0.5], ["O", "18f", 0.008, 0.4641, 0.7485]], "relaxed_in": "r²SCAN", "starting_structure": "a guess, made by putting other elements into another crystal's structure, with its cell estimated from like compounds, by learned potentials and a fit to DFT's volumes"}, "ground_state": {"method": "r²SCAN", "program": "our DFT code", "energy_above_hull_meV_per_atom": 8, "magnetic_order": "none"}, "run_times": {"this_property": ["Our DFT code, r²SCAN single point with Bader charges (10 atoms, 6×6×6 k-mesh): 27 s on 4 vCPUs (Intel Xeon)."]}}